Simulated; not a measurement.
{"formula": "VMo11", "space_group": "Immm", "property": "orbital make-up of the electronic states", "method": {"name": "r²SCAN, with Löwdin's projections of the states", "program": "our DFT code", "known_error": "In our tests on 61 crystals, our DFT code and VASP agreed within 0.05 eV on a centre and 1 point on a share nine times in ten, but another choice of orbitals often changes a share by 10 to 60% of itself, and typically moves a centre by 0.1 eV, or by 0.3 for an early metal's d and 0.7 for a metal's p."}, "notes": ["Our DFT code projects the states on free atoms' orbitals, made orthogonal by Löwdin's method, and our own script averages over energy, so counts and shares are approximate.", "A shell's centre is the mean energy of the middle 80% of its filled states, over all its element's atoms, and its marks are the means around their 10% and 90% points. Its count includes its share of the bonds, so a formally empty shell has one too.", "Energies are from the Fermi level, and states are counted down to −17 eV. A shell may have gaps between its marks, so its centre is a mean and needn't be a level. Weight in a distant band can pull a mark far out, and the centre too.", "Densities of states are of both spins, and are converged to about 5%, except beside narrow peaks and in dips. Those at the Fermi level are averaged over about 0.1 eV, so beside a steep edge they take in its tail.", "The rest of the states lies in shells that aren't named, such as most elements' outer s, or in no orbital, as between the atoms. Most metals' empty p shells aren't projected on, so their neighbours' counts and shares take in part of that weight."], "structure": {"cell": {"a": 4.436, "b": 6.277, "c": 13.305}, "sites": [["V", "2a", 0, 0, 0], ["Mo", "2d", 0.5, 0, 0.5], ["Mo", "4h", 0, 0.2521, 0.5], ["Mo", "4i", 0, 0, 0.3333], ["Mo", "4j", 0.5, 0, 0.1656], ["Mo", "8l", 0, 0.2488, 0.1658]], "relaxed_in": "r²SCAN", "starting_structure": "a guess, made by putting other elements into another crystal's structure, and relaxing or resizing it with learned potentials"}, "values": {"filled_shells": {"V 3d": {"electrons_per_atom": 3.8, "centre_eV": -1.95, "lower_mark_eV": -3.9, "upper_mark_eV": -0.6}, "Mo 4d": {"electrons_per_atom": 5.2, "centre_eV": -2.88, "lower_mark_eV": -4.7, "upper_mark_eV": -1.1}}, "states_at_the_fermi_level_per_eV_per_atom": 0.5, "mean_states_per_eV_per_atom_in_ranges_from_the_fermi_level": {"−1.5 to 0 eV": 0.73, "−0.3 to 0 eV": 0.5, "0 to 0.3 eV": 0.51, "0 to 1.5 eV": 0.91}, "shares_at_the_fermi_level_percent": {"Mo 4d": 78, "V 3d": 9, "the rest": 12}, "states_at_the_fermi_level_per_eV_per_atom_of_its_element": {"V 3d": 0.56, "Mo 4d": 0.43}}, "ground_state": {"method": "r²SCAN", "program": "our DFT code", "energy_above_hull_meV_per_atom": 0, "magnetic_order": "none"}, "notes_on_the_results": {"notes": ["Within 1.5 eV of the Fermi level the density of states, per eV and atom and averaged over about 0.1 eV, is highest (1.46) at the lower end of that range. Within 1.5 eV of the Fermi level it is lowest (0.49) at −0.45 eV."]}, "run_times": {"this_property": ["Our DFT code, r²SCAN single point with density of states (12 atoms, 9×9×9 k-mesh, 16×16×16 k-mesh for the density of states): 62 s on 16 vCPUs (AMD EPYC)."]}}